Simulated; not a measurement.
{"series": "Adsorption of SiBr4 on hydroxylated crystalline oxides", "what_changes": "the oxide", "about": "These values are gathered from the members' own records, and the series may have further members that aren't given here. A pair of members is compared in the methods that have both. The methods disagree on it if two put it in opposite orders, each by more than any stated margin, and it's otherwise too close to tell if one is within that margin. Signs are counted likewise. A percentage is null where the mean size is within the margin. Agreement between methods doesn't show that they're right.", "quantities": [{"quantity": "adsorption energy, in eV", "methods_and_checks": ["Plane-wave PAW DFT, with one adsorbate in a periodic slab's cell. A learned potential proposed the poses, r²SCAN+rVV10 relaxed the best, and the other functionals took its lowest structure, which they relaxed again on metals and left as it was elsewhere, so another form may be lower in them. Each value is for the lowest structure found in which the adsorbate stays whole, counted from the clean slab and the free adsorbate, and is negative for binding. A member that reacted in every start, or in effect in its lowest structure, is missing. Reactions weren't searched for and no barrier was calculated, so a member with no remark on a lower product may be only metastable too. Members can also differ in their cell, as each one's coverage shows, and unlike surfaces in their slab's thickness and in how fully they're ended."], "members": [{"member": "hydroxylated α-Al₂O₃(0001), with 15.3 bridging OH per nm²", "note": "0.7 per nm²; hydrogen-bonded; its class is unchecked against measurements", "r²SCAN+rVV10": -0.51, "rev-vdW-DF2": -0.46, "RPBE-D3": -0.58, "HSE06-D3": -0.7, "ωB97M-V": -0.56}, {"member": "hydroxylated anatase TiO₂(001), with 4.7 terminal OH per nm²", "note": "0.8 per nm²; Br bonded to the surface's Ti at 2.63 Å, hydrogen-bonded; its class is unchecked against measurements", "r²SCAN+rVV10": -0.65, "rev-vdW-DF2": -0.33, "RPBE-D3": -0.2, "HSE06-D3": -0.82, "ωB97M-V": -0.67}, {"member": "hydroxylated monoclinic ZrO₂(-111), with 4.5 bridging OH per nm²", "note": "0.8 per nm²; Br bonded to the surface's Zr at 2.85 Å, hydrogen-bonded, with 1 Br–Si bond much stretched, with 1 Zr–O bond of the slab opened; its class is unchecked against measurements; its own record has a doubt", "r²SCAN+rVV10": -2.28, "rev-vdW-DF2": -1.85, "RPBE-D3": -1.65, "HSE06-D3": -2.82, "ωB97M-V": -2.42}, {"member": "hydroxylated monoclinic HfO₂(-111), with 2.3 terminal OH and 2.3 bridging OH per nm²", "note": "0.8 per nm²; Br bonded to the surface's Hf at 2.81 Å, with 1 Br–Si bond much stretched; the search also met a lower product of a reaction, at -2.81 eV in r²SCAN+rVV10; its class is unchecked against measurements; its own record has a doubt", "r²SCAN+rVV10": -1.75, "rev-vdW-DF2": -1.25, "RPBE-D3": -0.89, "HSE06-D3": -2.07, "ωB97M-V": -1.89}], "agreement": {"margin": 0.05, "all methods": {"on_each_member's_sign": {"agree": 4, "disagree": 0}, "on_each_pair's_order": {"agree": 5, "disagree": 1}}, "rev-vdW-DF2 against r²SCAN+rVV10": {"on_each_member's_sign": {"agree": 4, "disagree": 0}, "on_each_pair's_order": {"agree": 5, "disagree": 1}, "mean_difference": 0.325, "mean_absolute_difference_as_percent_of_the_mean_size": 25.0, "mean_absolute_difference_in_changes_between_members_as_percent_of_their_mean_size": 22.8}, "RPBE-D3 against r²SCAN+rVV10": {"on_each_member's_sign": {"agree": 4, "disagree": 0}, "on_each_pair's_order": {"agree": 5, "disagree": 1}, "mean_difference": 0.467, "mean_absolute_difference_as_percent_of_the_mean_size": 38.7, "mean_absolute_difference_in_changes_between_members_as_percent_of_their_mean_size": 46.3}, "HSE06-D3 against r²SCAN+rVV10": {"on_each_member's_sign": {"agree": 4, "disagree": 0}, "on_each_pair's_order": {"agree": 6, "disagree": 0}, "mean_difference": -0.305, "mean_absolute_difference_as_percent_of_the_mean_size": 23.5, "mean_absolute_difference_in_changes_between_members_as_percent_of_their_mean_size": 19.3}, "ωB97M-V against r²SCAN+rVV10": {"on_each_member's_sign": {"agree": 4, "disagree": 0}, "on_each_pair's_order": {"agree": 6, "disagree": 0}, "mean_difference": -0.0875, "mean_absolute_difference_as_percent_of_the_mean_size": 6.7, "mean_absolute_difference_in_changes_between_members_as_percent_of_their_mean_size": 7.0}}}]}